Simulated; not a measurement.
{"formula": "K2Cd2PoO6", "space_group": "C2/m", "property": "band gap", "method": {"name": "HSE06, without phonons or spin–orbit coupling, but for the values that name the coupling", "program": "dft", "known_error": "In our tests on 31 oxides and halides of Zn, Cd, Ga, In, Ge, Sn or Sb, HSE06's gap was nearly always narrower than the measured one, by 0.55 eV on average."}, "notes": ["HSE06's band edges were sought on its k-mesh, at points where the ground state's bands lie at or near their edges, and where its own levels pointed to a narrower gap. So a place that symmetry doesn't fix is usually taken from those bands, and is only rough.", "The change that spin–orbit coupling makes to the gap is from HSE06 made self-consistent with it.", "Coordinates of k are in the reciprocal axes of the conventional cell.", "The remaining notes are on the crystal's structure and ground state.", "Nearly all the compounds of Po from which the hull is built are copies of like elements' compounds, so a missing competing phase is likelier than usual."], "values": {"band_gap_eV": 2.46, "gap_type": "indirect, but nearly direct", "valence_top_at": "near k = (0.22, 1, −0.18)", "conduction_bottom_at": "Γ", "least_direct_gap_eV": 2.48, "least_direct_gap_at": "Γ", "band_gap_with_spin_orbit_eV": 2.49, "least_direct_gap_with_spin_orbit_eV": 2.51}, "structure": {"cell": {"a": 5.874, "b": 9.897, "c": 6.581, "beta": 109.2}, "sites": [["K", "4g", 0, 0.1793, 0], ["Cd", "4h", 0, 0.3365, 0.5], ["Po", "2c", 0, 0, 0.5], ["O", "4i", 0.2266, 0, 0.317], ["O", "8j", 0.2124, 0.1516, 0.6844]], "relaxed_in": "r²SCAN", "starting_structure": "a guess, made by putting other elements into another crystal's structure, with its cell estimated from like compounds, by learned potentials and a fit to DFT's volumes"}, "ground_state": {"method": "r²SCAN", "program": "dft", "energy_above_hull_meV_per_atom": 0, "band_gap_eV": 1.46, "band_gap_with_spin_orbit_eV": 1.49, "magnetic_order": "none"}, "run_times": {"this_property": ["HSE06 single point with band energies, 2 runs (11 atoms): 17 s (3×3×3 k-mesh, bands at 1 k-point) and 33 s (100 k-points, bands at 6 k-points) on 16 vCPUs (Intel Xeon).", "HSE06+SOC single point with band energies (11 atoms, 3×3×3 k-mesh, bands at 1 k-point): 2.6 min on 16 vCPUs (Intel Xeon).", "Together these used 56 vCPU-minutes."]}}